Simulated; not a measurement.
{"series": "Thermal ALD on Al₃Ta(110) from Ta(CH3O)5", "what_changes": "the co-reactant", "about": "These values are gathered from the members' own records, and the series may have further members that aren't given here. A pair of members is compared in the methods that have both. The methods disagree on it if two put it in opposite orders, each by more than any stated margin, and it's otherwise too close to tell if one is within that margin. Signs are counted likewise. A percentage is null where the mean size is within the margin. Agreement between methods doesn't show that they're right.", "quantities": [{"quantity": "the width of the film's window of self-limited growth up to 400 °C, in K (25 for each temperature in it)", "methods_and_checks": ["Our own mean-field simulations of thermal ALD on one face of the film, every 25 °C from 50 to 650 °C, with rate constants from plane-wave DFT: rev-vdW-DF2's structures and vibrations, and each functional's single points. Doses are 10 Pa of the precursor for 2 s and 100 Pa of each co-reactant for 10 s. optB88-vdW is close kin to rev-vdW-DF2, and RPBE has no dispersion, which can give a molecule a false barrier to landing. The model has only the film's own surface and buries free carbon only where a quantity says so, so it can miss the decomposition that ends a real window. It assumes that by-products never return, so that an uphill cycle can run, that a dose of Si or B limits itself, and that just one layer of a compound film can react in a cycle, and mixes freely. It also assumes that H and a co-reactant's own species don't crowd the precursor's, though in DFT's layers they do. Many windows rest on that, so a note gives rev-vdW-DF2's value with shared crowding where it differs. Each cycle has its own list of steps, whose choice can change a carbon-bearing precursor's growth hundreds of times, and decide whether there is any. A full layer can jam, since a step's products need their whole size in it, which can give a false lack of growth. Growth can be very sensitive to those sizes: making one residue 7% smaller cut one cycle's a hundredfold, and giving fragments that differ only in H their own sizes, in place of one, moved some onsets by over 200 K, in several functionals alike. Growth counts as the film's where it's near its composition, the precursor doesn't go on depositing with its residues, and no one foreign solid stays favoured, with over one atom a nm² of its foreign elements on the face, through all the doses (in unlimited growth, the precursor's) of the last cycle, or of most of the last ones where they swing. One usually is after some dose, so a real film may be impure. Growth doesn't count as self-limited where a longer dose of the precursor, or of a co-reactant with Al or Zn, was found to raise the deposit steeply, to several layers. All four functionals put every checked deposition from a halide, a carbonyl or RuO4 too far uphill, by about half of its enthalpy's mean size, so a lack of growth, or etching, may be false even where they agree. This model missed our pass mark against published processes (70% of each outcome right, and temperatures within 50 K, better than guessing their median and 75% in order). So did an earlier version, whose cases guided its changes. It ran at its own doses, on flat faces, and is fitted to no case, but wasn't built blind to any. Growth counted, self-limited or not, at any temperature that the paper tried, unless one foreign solid stayed favoured. The figures are rev-vdW-DF2's. Its new cases are too few for a pass. Of 6 processes that grew the metal, it grew it in 3, but all of those are just old cases with one more dose. In 6 that grew an oxide or a nitride, it grew no metal, but nothing else either. For 7 precursors, its temperatures of decomposition were a mean 219 K from the published ones (42% of the absolute temperature; +162 K with its sign), or 120 K (23%; +40 K) if their carbon can become graphite, against 85 K for guessing their median. Many of the published ones are only upper bounds, and one is disputed. On the old cases, which are no test of the changes, it grew the metal in 19 of the 24 that did (RPBE in 4, and rev-vdW-DF2 in 2 if every adsorbate crowds every other), and wrongly in 3 of the 11 that didn't. It was off by 78 K (16%; +58 K) in 18 lowest reported temperatures of growth, against 47 K for guessing, and by 267 K (50%; +255 K) in 8 of decomposition, or 126 K (24%; +37 K) with graphite, against 86 K. Temperatures outside 50 to 650 °C count as those ends, and without graphite 9 of the 15 precursors didn't decompose below 650 °C. Most of the processes that grew the metal burn the ligands of Ru, Rh or Ir, and none confirms the model's growth from a chloride, or of a silicide or an aluminide. The model also missed our pass mark on published processes for Co, Cu, Ni, Pt, W and four nitrides, with no silicide or aluminide among them. They were listed beforehand, but the model was then changed after runs on closely related cycles, and a few weren't calculated. In rev-vdW-DF2 it grew the metal in 13 of 15 that did (7 if every adsorbate crowds every other, and 4 in RPBE), though two of those were only a Cu precursor's own decomposition. The count stayed at 13 until more of nitrogen's steps were added, which made it 14, but that came after these results had been seen, so the gain is no test. It grew the metal in just 2 of 12 more that had been set aside as poorer tests. It grew a conducting nitride in 2 of 10 that did, and only from 450 °C. Of 28 that gave an oxide, another nitride or nothing, it wrongly grew the conductor in 11 (4 with that crowding), and nothing in 14. With O₂ or O₃ as the only co-reactant, all 12 processes of Co, Cu, Ni and W really gave oxides, but it gave the metal in 7. It was off by a mean 122 K (23% of the absolute temperature; +89 K with its sign) in 11 lowest reported temperatures of growth, most of all on the nitrides, against 79 K for guessing their median. In 11 temperatures of decomposition, many only bounds and none on Cu or Ni, it was off by 264 K (51%; +264 K), or 135 K (26%; +84 K) with graphite, against 66 K. Those figures count as 650 °C the 2 that didn't grow below that, and the 7 that didn't decompose (1 with graphite)."], "members": [{"member": "Al(C2H5)3", "note": "The precursor's carbon has no sink in the model's main runs, so any that stays shuts the face, and limits the growth by assumption. A lack of deposition by the precursor alone, or a window's upper end, is therefore no sign that it's stable. In the other limit, if its carbon can also become graphite with no barrier, which may be too easy, the precursor alone still stops up to 650 °C in rev-vdW-DF2. Other residues, or fragments that don't reach bare C, can still shut the face, so that is no sign of stability either. Near or below the simulated amounts of O*, DFT's layers rebuild the face or react, so their saturation is unsure, and a real face may go on reacting.", "rev-vdW-DF2": 0.0, "r²SCAN+rVV10": 0.0, "optB88-vdW": 0.0, "RPBE": 0.0}, {"member": "Al(CH3)2Cl and then H2", "note": "The precursor's carbon has no sink in the model's main runs, so any that stays shuts the face, and limits the growth by assumption. A lack of deposition by the precursor alone, or a window's upper end, is therefore no sign that it's stable. In the other limit, if its carbon can also become graphite with no barrier, which may be too easy, the precursor alone still stops up to 650 °C in rev-vdW-DF2. Other residues, or fragments that don't reach bare C, can still shut the face, so that is no sign of stability either. Near or below the simulated amounts of Cl* and O*, DFT's layers rebuild the face or react, so their saturation is unsure, and a real face may go on reacting.", "rev-vdW-DF2": 0.0, "r²SCAN+rVV10": 0.0, "optB88-vdW": 0.0, "RPBE": 0.0}, {"member": "Al(CH3)3", "note": "The precursor's carbon has no sink in the model's main runs, so any that stays shuts the face, and limits the growth by assumption. A lack of deposition by the precursor alone, or a window's upper end, is therefore no sign that it's stable. In the other limit, if its carbon can also become graphite with no barrier, which may be too easy, the precursor alone still stops up to 650 °C in rev-vdW-DF2. Other residues, or fragments that don't reach bare C, can still shut the face, so that is no sign of stability either. Near or below the simulated amounts of O*, DFT's layers rebuild the face or react, so their saturation is unsure, and a real face may go on reacting.", "rev-vdW-DF2": 0.0, "r²SCAN+rVV10": 0.0, "optB88-vdW": 0.0, "RPBE": 0.0}, {"member": "Al(CH3)3 and then H2", "note": "The precursor's carbon has no sink in the model's main runs, so any that stays shuts the face, and limits the growth by assumption. A lack of deposition by the precursor alone, or a window's upper end, is therefore no sign that it's stable. In the other limit, if its carbon can also become graphite with no barrier, which may be too easy, the precursor alone still stops up to 650 °C in rev-vdW-DF2. Other residues, or fragments that don't reach bare C, can still shut the face, so that is no sign of stability either. Near or below the simulated amounts of O*, DFT's layers rebuild the face or react, so their saturation is unsure, and a real face may go on reacting.", "rev-vdW-DF2": 0.0, "r²SCAN+rVV10": 0.0, "optB88-vdW": 0.0, "RPBE": 0.0}, {"member": "Al(CH3CH(CH2)CH3)3", "note": "The precursor's carbon has no sink in the model's main runs, so any that stays shuts the face, and limits the growth by assumption. A lack of deposition by the precursor alone, or a window's upper end, is therefore no sign that it's stable. In the other limit, if its carbon can also become graphite with no barrier, which may be too easy, the precursor alone still stops up to 650 °C in rev-vdW-DF2. Other residues, or fragments that don't reach bare C, can still shut the face, so that is no sign of stability either. Near or below the simulated amounts of H* and O*, DFT's layers rebuild the face or react, so their saturation is unsure, and a real face may go on reacting.", "rev-vdW-DF2": 0.0, "r²SCAN+rVV10": 0.0, "optB88-vdW": 0.0, "RPBE": 0.0}, {"member": "Al(N(CH3)2)3 and then H2", "note": "The precursor's carbon has no sink in the model's main runs, so any that stays shuts the face, and limits the growth by assumption. A lack of deposition by the precursor alone, or a window's upper end, is therefore no sign that it's stable. In the other limit, if its carbon can also become graphite with no barrier, which may be too easy, the precursor alone still stops up to 650 °C in rev-vdW-DF2. Other residues, or fragments that don't reach bare C, can still shut the face, so that is no sign of stability either. Near or below the simulated amounts of N* and O*, DFT's layers rebuild the face or react, so their saturation is unsure, and a real face may go on reacting.", "rev-vdW-DF2": 0.0, "r²SCAN+rVV10": 0.0, "optB88-vdW": 0.0, "RPBE": 0.0}, {"member": "AlCl3 and then H2", "note": "The precursor's carbon has no sink in the model's main runs, so any that stays shuts the face, and limits the growth by assumption. A lack of deposition by the precursor alone, or a window's upper end, is therefore no sign that it's stable. In the other limit, if its carbon can also become graphite with no barrier, which may be too easy, the precursor alone still stops up to 650 °C in rev-vdW-DF2. Other residues, or fragments that don't reach bare C, can still shut the face, so that is no sign of stability either. Near or below the simulated amounts of Cl* and O*, DFT's layers rebuild the face or react, so their saturation is unsure, and a real face may go on reacting.", "rev-vdW-DF2": 0.0, "r²SCAN+rVV10": 0.0, "optB88-vdW": 0.0, "RPBE": 0.0}, {"member": "AlH(CH3)2", "note": "The precursor's carbon has no sink in the model's main runs, so any that stays shuts the face, and limits the growth by assumption. A lack of deposition by the precursor alone, or a window's upper end, is therefore no sign that it's stable. In the other limit, if its carbon can also become graphite with no barrier, which may be too easy, the precursor alone still stops up to 650 °C in rev-vdW-DF2. Other residues, or fragments that don't reach bare C, can still shut the face, so that is no sign of stability either. Near or below the simulated amounts of O*, DFT's layers rebuild the face or react, so their saturation is unsure, and a real face may go on reacting.", "rev-vdW-DF2": 0.0, "r²SCAN+rVV10": 0.0, "optB88-vdW": 0.0, "RPBE": 0.0}, {"member": "AlH3(N(CH3)3)", "note": "The precursor's carbon has no sink in the model's main runs, so any that stays shuts the face, and limits the growth by assumption. A lack of deposition by the precursor alone, or a window's upper end, is therefore no sign that it's stable. In the other limit, if its carbon can also become graphite with no barrier, which may be too easy, the precursor alone still stops up to 650 °C in rev-vdW-DF2. Other residues, or fragments that don't reach bare C, can still shut the face, so that is no sign of stability either. No calculated solid limits how fast AlH3 can leave, so that volatility is assumed. Near or below the simulated amounts of H* and O*, DFT's layers rebuild the face or react, so their saturation is unsure, and a real face may go on reacting.", "rev-vdW-DF2": 0.0, "r²SCAN+rVV10": 0.0, "optB88-vdW": 0.0, "RPBE": 0.0}, {"member": "AlI3 and then H2", "note": "The precursor's carbon has no sink in the model's main runs, so any that stays shuts the face, and limits the growth by assumption. A lack of deposition by the precursor alone, or a window's upper end, is therefore no sign that it's stable. In the other limit, if its carbon can also become graphite with no barrier, which may be too easy, the precursor alone still stops up to 650 °C in rev-vdW-DF2. Other residues, or fragments that don't reach bare C, can still shut the face, so that is no sign of stability either. Near or below the simulated amounts of O*, DFT's layers rebuild the face or react, so their saturation is unsure, and a real face may go on reacting.", "rev-vdW-DF2": 0.0, "r²SCAN+rVV10": 0.0, "optB88-vdW": 0.0, "RPBE": 0.0}], "agreement": {"margin": 25.0, "all methods but RPBE": {"on_each_member's_sign": {"agree": 0, "disagree": 0, "too_close_to_tell": 10}, "on_each_pair's_order": {"agree": 0, "disagree": 0, "too_close_to_tell": 45}}, "all methods": {"on_each_member's_sign": {"agree": 0, "disagree": 0, "too_close_to_tell": 10}, "on_each_pair's_order": {"agree": 0, "disagree": 0, "too_close_to_tell": 45}}, "r²SCAN+rVV10 against rev-vdW-DF2": {"on_each_member's_sign": {"agree": 0, "disagree": 0, "too_close_to_tell": 10}, "on_each_pair's_order": {"agree": 0, "disagree": 0, "too_close_to_tell": 45}, "mean_difference": 0.0, "mean_absolute_difference_as_percent_of_the_mean_size": null, "mean_absolute_difference_in_changes_between_members_as_percent_of_their_mean_size": null}, "optB88-vdW against rev-vdW-DF2": {"on_each_member's_sign": {"agree": 0, "disagree": 0, "too_close_to_tell": 10}, "on_each_pair's_order": {"agree": 0, "disagree": 0, "too_close_to_tell": 45}, "mean_difference": 0.0, "mean_absolute_difference_as_percent_of_the_mean_size": null, "mean_absolute_difference_in_changes_between_members_as_percent_of_their_mean_size": null}, "RPBE against rev-vdW-DF2": {"on_each_member's_sign": {"agree": 0, "disagree": 0, "too_close_to_tell": 10}, "on_each_pair's_order": {"agree": 0, "disagree": 0, "too_close_to_tell": 45}, "mean_difference": 0.0, "mean_absolute_difference_as_percent_of_the_mean_size": null, "mean_absolute_difference_in_changes_between_members_as_percent_of_their_mean_size": null}}}]}